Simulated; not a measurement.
{"formula": "NaCeIrH6", "space_group": "F-43m", "property": "plasma frequency and Fermi velocity", "method": {"name": "r²SCAN", "program": "The DFT code and BoltzTraP2 26.3.1", "known_error": "In our tests on 28 metals, its plasma frequencies missed the measured ones by 13% in the median and were mostly too high, most of all in the magnets Fe and FeSn, at 1.7 and 2.6 times the measured."}, "notes": ["BoltzTraP2 interpolated the bands from 826 irreducible k-points. The sums over the Fermi surface are at 300 K, without spin–orbit coupling, averaged over magnetic domains. The plasma frequency is Drude's, unscreened. All electrons are taken to have one mean free path λ, which isn't calculated. Correlations that make electrons heavier are left out.", "These are the figures of the magnetic order that is given, and can change much with that order.", "Where Ce's 4f states lie at the Fermi level, their correlation can make the real velocity and plasma frequency far lower.", "The remaining notes are on the crystal's structure and ground state.", "r²SCAN leaves the 4f electron of trivalent Ce at the Fermi level, which can make an insulator a metal. A partly filled 4f shell has several states in r²SCAN, and a calculation can end in one that is up to 0.1 eV per atom above the lowest.", "r²SCAN can give a metal moments that are too large, or that the real one lacks, and can choose the wrong order."], "values": {"plasma_frequency_eV": 1.23, "rms_fermi_velocity_1e5_m_per_s": 1.28, "resistivity_times_mean_free_path_1e-16_ohm_m2": 53.8}, "structure": {"cell": {"a": 7.329}, "sites": [["Na", "4a", 0, 0, 0], ["Ce", "4b", 0.5, 0.5, 0.5], ["Ir", "4c", 0.25, 0.25, 0.25], ["H", "24g", 0.0182, 0.25, 0.25]], "relaxed_in": "r²SCAN", "starting_structure": "a guess, made by putting other elements into another crystal's structure, and relaxing or resizing it with learned potentials"}, "ground_state": {"method": "r²SCAN", "program": "dft", "energy_above_hull_meV_per_atom": 2, "magnetic_order": "antiferromagnetic"}, "notes_on_the_results": {"notes": ["On their own k-mesh, these sums have 0.39 states per eV and atom at the Fermi level."]}, "run_times": {"this_property": ["r²SCAN single point with band energies, 7 runs (18 atoms, 512 k-points, spin-polarised): from 13 s (bands at 48 k-points) to 90 s (bands at 826 k-points) on 16 vCPUs, summing to 6.1 min.", "BoltzTraP2, band interpolation and Boltzmann transport, 4 runs (18 atoms, 10 bands): from 4 s (132 irreducible k-points) to 7 s (826 irreducible k-points) on 4 vCPUs (AMD EPYC), summing to 21 s.", "Together these used 99 vCPU-minutes."]}}